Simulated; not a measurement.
{"reaction": "MoO2F2 + SiH3N(CH3)2 → MoO2(N(CH3)2)F + SiH3F", "what": "Exchange of ligands in the gas: F on Mo changes places with N(CH3)2 on the Si of SiH3N(CH3)2.", "about": "One reaction of two uncharged molecules in the gas. The first is a precursor for atomic layer or chemical vapour deposition, a fragment of one or the product of its earlier exchanges, and the other a co-reactant, etchant, by-product or radical that it may meet. Such reactions run where doses overlap, and are only analogues of those on a surface. The reaction was listed by rule, so the same pair may react faster in another way, and its molecules may never have been made. Each is taken as a monomer, though some, such as BH3 and many of Al's, dimerise. Formulas show which atoms are joined, and no multiple bonds.", "method": {"program": "PySCF 2.15.1, in Gaussian basis sets with density fitting. Elements beyond Kr have scalar-relativistic core potentials, and lighter ones no relativity.", "search": "The learned potential OrbMol-v2 searched each molecule's shapes, conformers and spins. It sought the path from random guesses with the bonds half made, and by drawing the free molecules together, and followed each saddle down on both sides. Isomers of one complex are taken to interconvert freely.", "structures": "The lowest few forms of each molecule and the lowest path's saddles were relaxed in ωB97X-D3(BJ), in def2-TZVP with def2-SVP on C and H. So were that path's intermediates, and the reactants' complex and the deepest one where the potential binds them by over 34 kJ/mol, in one whole spin. That functional also gave the harmonic vibrations (by finite differences), the dipoles, the Mayer bond orders and the Hirshfeld charges, whose free atoms are spherical, spin-restricted Hartree–Fock ones.", "energies": "Single points on those structures in def2-TZVPD, with no counterpoise correction. ωB97M-V is the main method, and each molecule has the spin that is lowest in it. Open shells are unrestricted, and so is a singlet saddle, pair's complex or molecule with a partly filled d shell, where ωB97X-D3(BJ) finds that lower. Those states were tested for stability only in that functional, from which the others start. The d⁰ molecules of Cr, Ru and Os were tested too, unless a doubt says otherwise, but are taken as open shells only where all four functionals prefer that by 8 kJ/mol or more, since exact exchange favours it. Other singlet molecules are restricted and untested. r²SCAN has no exact exchange, and usually puts barriers too low. Spin–orbit coupling is left out, but for the levels of free O, OH and halogen atoms, which are from separate first-order PBE0 runs in our DFT code.", "CCSD(T)": "On restricted Hartree–Fock orbitals with a frozen core, in def2-TZVPP, plus MP2's change on going to def2-QZVPP. It isn't extrapolated to a complete basis. Transition metals' outer s and p shells, and the d shells of Ga to Br and In to I, are correlated in these valence bases with no counterpoise correction, which overbinds their saddles and complexes (by up to 26 kJ/mol, or 39%, in a few tests in MP2).", "thermal_terms": "Ideal gases at 1 bar, of rigid rotors with unscaled harmonic vibrations, each in one conformer. The entropy of modes under about 100 cm⁻¹ is damped by Grimme's formula. All the methods share these terms.", "rates": "Transition-state theory from the free reactants over each saddle, with Eckart's tunnelling. That is in series with their meeting, as hard spheres 5 Å across, and with the products' parting, by detailed balance with such a meeting (or for a single product, with its falling apart at kT/h). They're forward rates, in the limit of high pressure, with any complex in a steady state. An error of 10 kJ/mol changes one eightfold at 300 °C. The shared entropies' error can be tenfold too, and isn't in the spread."}, "known_errors": ["Against measurements on small molecules, ωB97M-V missed three of our five marks. Its reaction enthalpies are off by 7 kJ/mol on average (8%) in 27 cases with no transition metal, which passed, and by 20 (24%) in 14 with one, which missed. Its 16 rates of abstraction are off threefold on average, which passed. Its 12 other rates are off twentyfold, and their changes between like cases by 106%, which missed. The worst are its only two of transition metals: Ti(NMe2)4 with NH3 is ten million times too slow, for no known reason, and Fe(CO)4 with H2, which changes spin, 20,000 times too fast. Its 20 activation energies are off by 7 kJ/mol (42%), which missed. In that order CCSD(T), which lacks that Ti case, is off by 6%, 16%, elevenfold, eightfold and 21%. Four more cases have no calculated rate. Nearly all the rates are of silanes and germanes, and none is of Mo, W, Ru, Rh or Ir, nor of an exchange between centres, a silylation, an addition to an oxo or a transfer of O.", "In 47 random cases with a rate, most of them small, a separate search from other random starts gave one over ten times higher in 1 (2%), by 300,000 times, and over ten times lower in 2.", "DFT refines only the potential's lowest saddle for a stage, unless that fails. "], "molecules": {"MoO2F2": {"spin": "singlet", "reacting_bonds": ["Mo–F 1.84 Å, order 0.82"], "charges_e": ["Mo +1.10"], "dipole_D": 0.82, "symmetry_number": 2}, "SiH3N(CH3)2": {"spin": "singlet", "reacting_bonds": ["Si–N 1.72 Å, order 1.11"], "charges_e": ["Si +0.34"], "dipole_D": 1.06, "symmetry_number": 1}, "MoO2(N(CH3)2)F": {"spin": "singlet", "reacting_bonds": ["Mo–N 1.90 Å, order 1.02"], "charges_e": ["Mo +0.97"], "dipole_D": 4.81, "symmetry_number": 1}, "SiH3F": {"spin": "singlet", "reacting_bonds": ["Si–F 1.61 Å, order 1.06"], "charges_e": ["Si +0.43"], "dipole_D": 1.32, "symmetry_number": 3}}, "reaction_enthalpy_at_298_K_kJ_mol": {"ωB97M-V": -59.8, "PW6B95-D3(BJ)": -66.6, "PBE0-D3(BJ)": -63.3, "r²SCAN-D4": -62.2, "CCSD(T)": -74.5, "range": "14.7 kJ/mol, 23% of their mean size", "signs": "agree"}, "of_which_zero_point_kJ_mol": 0.3, "reaction_entropy_at_298_K_J_mol_K": -11.1, "ωB97M-V_reaction_free_energy_at_1_bar_kJ_mol": {"100 °C": -55.4, "200 °C": -53.9, "300 °C": -52.3, "400 °C": -50.7}, "paths": [{"whole_spin": "singlet", "tries": 152, "path": "The lowest found. A lower one may exist.", "stages": [{"saddle_between": "the reactants' complex and the products' complex, by descents on the potential, whose saddle is like this one", "imaginary_mode_cm-1": "157i", "enthalpy_over_the_free_reactants_at_298_K_kJ_mol": {"ωB97M-V": -30.6, "PW6B95-D3(BJ)": -31.0, "PBE0-D3(BJ)": -28.0, "r²SCAN-D4": -31.7, "CCSD(T)": -44.0, "range": "16.0 kJ/mol, 48% of their mean size", "signs": "agree"}, "of_which_zero_point_kJ_mol": 8.5, "entropy_at_298_K_J_mol_K": -199.4, "parting": ["Mo–F 2.20 Å, order 0.28", "Si–N 2.01 Å, order 0.59"], "forming": ["Mo–N 2.07 Å, order 0.67", "Si–F 1.78 Å, order 0.63"], "charge_on_the_first_reactants_atoms_e": -0.1, "structure_Å": "Mo 0.00 0.00 0.00; F 0.17 0.30 1.83; F -2.00 0.73 0.52; O 0.55 1.28 -0.91; O 1.06 -1.27 -0.27; C -1.18 -1.12 -2.54; H -0.39 -1.89 -2.60; H -2.08 -1.48 -3.06; H -0.83 -0.20 -3.02; N -1.52 -0.84 -1.14; C -1.92 -2.08 -0.44; H -2.09 -1.88 0.63; H -1.13 -2.85 -0.53; H -2.86 -2.46 -0.87; Si -2.96 0.54 -0.97; H -4.00 1.37 -0.29; H -2.35 1.40 -2.01; H -3.86 -0.50 -1.57"}], "lowest_complexes_found": [{"what": "the reactants' complex", "enthalpy_over_the_free_reactants_at_298_K_kJ_mol": {"ωB97M-V": -85.1, "PW6B95-D3(BJ)": -81.9, "PBE0-D3(BJ)": -78.7, "r²SCAN-D4": -82.2, "range": "6.4 kJ/mol, 8% of their mean size", "signs": "agree"}, "entropy_at_298_K_J_mol_K": -191.9, "parting": ["Mo–F 1.91 Å, order 0.68", "Si–N 1.80 Å, order 0.82"], "forming": ["Mo–N 2.27 Å, order 0.45", "Si–F 2.73 Å, order 0.04"], "charge_on_the_first_reactants_atoms_e": -0.23}]}], "rates": {"°C": [100, 200, 300, 400], "log10_rate_constant_cm3_per_molecule_and_s": {"ωB97M-V": [-12.6, -13.3, -13.7, -14.0], "PW6B95-D3(BJ)": [-12.5, -13.3, -13.7, -14.0], "PBE0-D3(BJ)": [-12.9, -13.6, -14.0, -14.2], "r²SCAN-D4": [-12.4, -13.2, -13.6, -13.9], "CCSD(T)": [-10.7, -11.8, -12.5, -13.0], "range": [2.2, 1.8, 1.5, 1.2]}, "ωB97M-V_log10_chance_per_collision": [-3.1, -3.8, -4.3, -4.6], "ωB97M-V_limited_at_300_°C_by": "a saddle", "ωB97M-V_tunnelling_factor_at_the_highest_saddle": [1.0, 1.0, 1.0, 1.0]}, "doubts": ["Some of these results are doubtful; see the notes after them."], "notes_on_the_results": {"doubts": ["Its highest saddle lies below the free reactants in electronic energy, where transition-state theory overstates the rate. No barrier was sought on the way into the complex before it."]}, "run_times": ["search over shapes, conformers and spins, with the learned potential OrbMol-v2, 4 runs (5 to 13 atoms): 13 to 43 s each on 4 vCPUs (AMD EPYC, Intel Xeon).", "ωB97X-D3(BJ) relaxations and vibrations, and single points in four functionals, in PySCF, 2 runs (5 to 13 atoms): 117 to 665 s each on 8 vCPUs (AMD EPYC).", "ωB97X-D3(BJ) relaxations and vibrations, and single points in four functionals, in PySCF, 2 runs (5 to 13 atoms): 30 to 245 s each on 4 vCPUs (AMD EPYC).", "search for a reaction's path, with the learned potential OrbMol-v2, 2 runs (18 atoms): 548 to 739 s each on 16 vCPUs (AMD EPYC, Intel Xeon).", "ωB97X-D3(BJ) saddle search and vibrations, and single points in four functionals, in PySCF (18 atoms): 771 s on 16 vCPUs (AMD EPYC).", "ωB97X-D3(BJ) relaxation of a complex, its vibrations, and single points in four functionals, in PySCF (18 atoms): 881 s on 16 vCPUs (AMD EPYC).", "CCSD(T) in a triple-zeta basis, and MP2 in that and a quadruple-zeta one, in PySCF (18 atoms): 6,092 s on 32 vCPUs (AMD EPYC).", "CCSD(T) in a triple-zeta basis, and MP2 in that and a quadruple-zeta one, in PySCF, 2 runs (5 to 13 atoms): 209 to 349 s each on 8 vCPUs (AMD EPYC).", "CCSD(T) in a triple-zeta basis, and MP2 in that and a quadruple-zeta one, in PySCF (13 atoms): 2,054 s on 16 vCPUs (AMD EPYC).", "CCSD(T) in a triple-zeta basis, and MP2 in that and a quadruple-zeta one, in PySCF (5 atoms): 18 s on 4 vCPUs (AMD EPYC)."]}